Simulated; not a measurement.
{"material": "amorphous Si₅₉Y₃₄Al₇ oxide", "family": "silicate, aluminate and oxynitride glasses", "design": {"Al": 7, "Mg": 0, "Sr": 0, "La": 0, "Y": 34, "Sc": 0, "Ta": 0, "Ti": 0, "nitrogen": 0}, "nominal_atomic_percent": {"Si": 21.11, "Y": 12.16, "Al": 2.5, "O": 64.22}, "method": "One small cell of this glass, which a learned potential quenched from the melt. r²SCAN in the DFT code relaxed the atoms without spin, in a cell whose volume the potential had set, and HSE06 was run on the result. A gap lies between a cell's highest filled and lowest empty levels at Γ, so tail and defect states count. The formation energy is from the elements' crystals and O₂ and N₂ molecules, with no correction. The quench is many orders of magnitude faster than any real melt's, and the glass has no hydrogen or pores, so a deposited film may be denser or lighter. This composition may crystallise or unmix when it is really melted.", "check_against_measurements": "None of these values has been checked against measurements.", "atoms_in_the_cell": {"Al": 2, "O": 52, "Si": 17, "Y": 10}, "shows_crystalline_order": false, "formation_energy_ev_per_atom": -3.232, "r2scan_gap_ev": 4.752, "hse06_gap_ev": 5.868, "relaxation": {"converged": true, "steps": 7, "energy_change_ev": -0.117, "largest_force_left_ev_per_angstrom": 0.049}, "structure_from_the_learned_potential": {"cubic_cell_side_angstrom": 10.402, "positions_angstrom": {"Al": [[8.206, 6.372, 7.523], [0.725, 5.683, 7.901]], "O": [[8.085, 8.185, 7.216], [5.75, 1.506, 6.209], [2.364, 6.352, 1.804], [4.186, 9.289, 5.172], [0.087, 5.198, 0.987], [2.617, 4.031, 1.015], [4.931, 0.051, 2.943], [9.363, 0.487, 0.75], [9.666, 5.802, 6.573], [6.71, 2.867, 4.006], [2.868, 1.994, 6.471], [9.548, 5.886, 8.919], [5.402, 9.31, 8.392], [6.979, 6.209, 6.076], [1.208, 5.986, 4.789], [2.355, 9.994, 8.081], [5.852, 7.692, 0.164], [5.66, 5.071, 0.611], [10.255, 9.543, 7.667], [6.375, 8.411, 4.137], [6.905, 6.141, 8.735], [4.112, 7.985, 2.775], [5.832, 5.551, 3.77], [1.415, 10.016, 5.561], [7.344, 9.785, 10.367], [2.402, 8.74, 0.74], [0.601, 0.835, 2.94], [4.473, 6.644, 5.878], [4.835, 10.27, 0.267], [1.325, 4.119, 7.438], [9.771, 8.448, 10.206], [8.923, 10.114, 5.412], [8.088, 2.748, 6.532], [1.517, 7.198, 7.382], [3.16, 2.137, 9.578], [7.996, 6.152, 0.763], [5.296, 4.077, 5.953], [9.385, 7.426, 4.483], [3.205, 1.555, 1.728], [8.995, 2.414, 2.28], [8.608, 8.782, 2.193], [0.83, 2.715, 5.074], [9.069, 5.009, 4.059], [1.729, 5.95, 9.586], [1.694, 8.472, 3.357], [0.866, 2.17, 0.675], [4.189, 2.604, 4.085], [5.726, 2.085, 1.37], [7.79, 0.303, 7.606], [6.324, 2.014, 8.668], [8.566, 3.769, 10.164], [0.571, 1.548, 7.406]], "Si": [[10.206, 1.535, 1.717], [10.028, 5.99, 4.969], [7.096, 1.743, 7.252], [9.181, 5.218, 10.393], [6.519, 6.199, 10.285], [4.926, 9.018, 3.734], [5.855, 9.187, 9.947], [5.625, 5.57, 5.409], [8.797, 9.324, 0.675], [2.597, 7.943, 2.104], [1.394, 2.756, 6.625], [4.693, 0.853, 1.558], [1.692, 5.388, 0.693], [5.503, 2.711, 5.057], [2.433, 2.458, 0.532], [8.792, 9.627, 6.929], [1.124, 0.042, 7.116]], "Y": [[5.028, 4.015, 2.341], [7.712, 6.822, 3.182], [10.126, 9.352, 3.818], [4.14, 1.022, 8.105], [7.557, 2.016, 0.154], [8.907, 2.899, 4.491], [2.439, 1.278, 4.277], [2.446, 7.616, 5.477], [1.32, 8.318, 9.311], [5.908, 8.293, 6.464]]}}, "structure_relaxed_by_dft": {"cubic_cell_side_angstrom": 10.402, "positions_angstrom": {"Al": [[8.21, 6.343, 7.523], [0.72, 5.69, 7.902]], "O": [[8.092, 8.169, 7.231], [5.751, 1.489, 6.188], [2.304, 6.351, 1.85], [4.194, 9.295, 5.162], [0.084, 5.143, 0.96], [2.616, 4.038, 0.995], [4.933, 0.025, 2.91], [9.379, 0.491, 0.715], [9.657, 5.781, 6.557], [6.688, 2.884, 3.985], [2.864, 2.011, 6.48], [9.553, 5.893, 8.917], [5.393, 9.307, 8.382], [6.978, 6.215, 6.076], [1.191, 5.987, 4.796], [2.355, 10.008, 8.073], [5.844, 7.697, 0.158], [5.685, 5.11, 0.682], [10.252, 9.542, 7.69], [6.37, 8.407, 4.127], [6.889, 6.128, 8.732], [4.11, 7.953, 2.793], [5.842, 5.538, 3.783], [1.379, 10.041, 5.574], [7.356, 9.772, 10.341], [2.39, 8.751, 0.792], [0.603, 0.829, 2.928], [4.492, 6.639, 5.868], [4.843, 10.268, 0.243], [1.321, 4.122, 7.461], [9.793, 8.44, 10.222], [8.909, 10.101, 5.431], [8.077, 2.717, 6.504], [1.489, 7.209, 7.382], [3.152, 2.175, 9.549], [8.02, 6.192, 0.747], [5.317, 4.065, 5.957], [9.367, 7.427, 4.472], [3.243, 1.577, 1.698], [9.018, 2.425, 2.252], [8.605, 8.799, 2.182], [0.814, 2.713, 5.111], [9.048, 5.024, 4.054], [1.74, 6.005, 9.612], [1.7, 8.452, 3.408], [0.879, 2.166, 0.66], [4.183, 2.597, 4.097], [5.776, 2.056, 1.36], [7.782, 0.293, 7.626], [6.31, 2.014, 8.641], [8.516, 3.8, 10.138], [0.563, 1.556, 7.43]], "Si": [[10.221, 1.528, 1.702], [10.015, 5.998, 4.96], [7.089, 1.729, 7.237], [9.181, 5.226, 10.382], [6.534, 6.213, 10.293], [4.919, 9.006, 3.728], [5.866, 9.189, 9.926], [5.634, 5.555, 5.421], [8.809, 9.325, 0.66], [2.583, 7.937, 2.142], [1.387, 2.76, 6.663], [4.72, 0.844, 1.538], [1.684, 5.401, 0.702], [5.499, 2.704, 5.058], [2.45, 2.47, 0.516], [8.793, 9.615, 6.952], [1.104, 0.054, 7.135]], "Y": [[5.078, 3.98, 2.375], [7.711, 6.839, 3.177], [10.123, 9.356, 3.833], [4.137, 1.047, 8.093], [7.589, 1.999, 0.095], [8.892, 2.906, 4.471], [2.395, 1.295, 4.32], [2.445, 7.588, 5.495], [1.347, 8.329, 9.334], [5.934, 8.276, 6.44]]}}, "run_times": ["a learned potential's quench at 7 K/ps in LAMMPS, 4 melts to a run, 4 runs (397 to 402 atoms): 3,444 to 3,635 s each on 4 vCPUs (AMD EPYC).", "a learned potential's quench of 6 small cells in LAMMPS (81 atoms): 241 s on 4 vCPUs (AMD EPYC).", "r²SCAN relaxation, 6 runs (81 atoms): 20 to 49 s each on 16 vCPUs (AMD EPYC, Intel Xeon).", "r²SCAN single point, 6 runs (81 atoms): 6 to 11 s each on 16 vCPUs (AMD EPYC, Intel Xeon).", "HSE06 single point, 6 runs (81 atoms): 11 to 45 s each on 16 vCPUs (AMD EPYC, Intel Xeon)."]}